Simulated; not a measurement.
{"formula": "Sr3GaHO4", "space_group": "I4/mcm", "property": "effective masses", "method": {"name": "r²SCAN without spin–orbit coupling or phonons, as the bare bands' conductivity masses, averaged over each edge's carriers at 300 K", "program": "The DFT code and BoltzTraP2 26.3.1", "known_error": "In our tests against HSE06 with spin–orbit coupling, r²SCAN's mean masses were 8% off for the electrons of 12 semiconductors and 13% off for the holes of nine, which were mostly too light."}, "notes": ["A carrier's mass is the harmonic mean over directions.", "The distance to the next band is the least at one k-point, among the states within 0.1 eV of the edge.", "The remaining notes are on the crystal's structure and ground state.", "The gap in r²SCAN is typically 20 to 30% too narrow, by our tests."], "structure": {"cell": {"a": 6.749, "c": 11.391}, "sites": [["Sr", "4a", 0, 0, 0.25], ["Sr", "8h", 0.1666, 0.6666, 0], ["Ga", "4b", 0, 0.5, 0.25], ["O", "16l", 0.1479, 0.6479, 0.3555], ["H", "4c", 0, 0, 0]], "relaxed_in": "r²SCAN", "starting_structure": "a guess, made by putting other elements into another crystal's structure, and relaxing or resizing it with learned potentials"}, "values": {"electron_mass_mₑ": 1.2, "electron_masses_by_direction_mₑ": {"in the ab plane": 2.0, "along c": 0.63}, "electron_density_of_states_mass_mₑ": 2.1, "effective_density_of_conduction_states_at_300_K_per_cm3": 7.4e+19, "conduction_bottom_at": "Γ", "distance_to_the_next_conduction_band_eV": 0.38, "hole_mass_mₑ": 1.4, "hole_masses_by_direction_mₑ": {"in the ab plane": 1.3, "along c": 1.4}, "hole_density_of_states_mass_mₑ": 1.3, "effective_density_of_valence_states_at_300_K_per_cm3": 3.6e+19, "valence_top_at": "Γ", "distance_to_the_next_valence_band_eV": 0.31}, "ground_state": {"method": "r²SCAN", "program": "dft", "energy_above_hull_meV_per_atom": 0, "magnetic_order": "none"}, "run_times": {"this_property": ["r²SCAN single point with band energies, 2 runs (18 atoms, 32 k-points): 9 s (bands at 1 k-point) and 10 s (bands at 27 k-points) on 4 vCPUs (Intel Xeon).", "r²SCAN single point with band energies, 4 runs (18 atoms, 32 k-points): from 9 s to 17 s (both of those: bands at 320 k-points) on 16 vCPUs, summing to 47 s.", "BoltzTraP2, band interpolation and Boltzmann transport (18 atoms, 6 bands, 270 irreducible k-points): 3 s on 4 vCPUs (AMD EPYC).", "Together these used 14 vCPU-minutes."]}}